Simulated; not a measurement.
{"material": "C2/m TaAs₂(20-1) on P-3m1 GeSb₄Te₇(0001)", "family": "metals on semiconductors and insulators", "design": {"substrate": "GeSb4Te7", "film": "TaAs2", "fit": 1}, "method": "Our DFT code. r²SCAN+rVV10 with PAW at 480 eV and a dipole correction, on two stoichiometric slabs that meet at one interface, in vacuum. A metal's slab is about 12 Å thick, and another's about 18 to 22 Å, or less in the densest crystals. The learned potential PET-MAD, with D3, thins the strained film, relaxes each slab's far face, and searches the placings of a few stored endings. It moves a magnetic metal, and some other magnets, only as a whole, and those thin as a usual metal does. For up to three pairs of endings, DFT then relaxes up to 6 Å on each side of the interface, with the rest of the film rigid, and the same atoms of each slab alone. The values are those of the pair with the highest work of separation less the cost of its two cuts, which is the potential's less what the bare slabs gain in DFT. Band edges are the unstrained bulk crystals' in HSE06, plus spin–orbit shifts from r²SCAN in VASP where an element is as heavy as Cu (in a magnet, only with Se, Br, Te or I). They are lined up by the atoms' potentials in each slab's middle, and followed to the interface along any field there. Where a metal's carriers enter r²SCAN's own bands, they are read just behind the relaxed atoms. The crystals were relaxed once beforehand in VASP's r²SCAN+rVV10, and PET-MAD ranked their faces.", "check_against_measurements": {"summary": "The barriers were compared with published measurements on 249 pairs, whatever face was measured and with a pair's two barriers related by its measured gap, and were 0.45 eV off for electrons and 0.53 for holes (root mean square), with the largest misses on wide gaps. Their differences between two substrates under one metal beat predicting none, though for electrons only narrowly without the gaps of over 5 eV, but those between two metals on one substrate didn't: they were 0.44 eV off against 0.38, though 70% of those measured at 0.2 eV or more had the right sign. The works were compared with those of 62 pairs, mostly from liquid drops on ceramics or glass and then raised by 28% (the median by which the solid metals' calculated surface energies exceed their liquids' measured surface tensions), and were 0.76 J/m² too high on average, most of all on nitrides, SiC and diamond, and their differences were worse than predicting none (1.04 against 0.54 J/m²). The dipole is unchecked. Where two metals' barriers were calculated to differ by 0.65 eV or more, the measured difference was typically a third of that, so a ranking of metals is the calculation's, and may not hold in real contacts. The 25 electron barriers that were calculated at 0.6 eV or less, with 1.5 eV or more for holes, were 0.5 eV too low on average. About a fifth of the library was added after this comparison: most of its magnets, ordered alloys and semimetals, every crystal of over 24 atoms, and those with Pr, Nd or a noble gas. Eleven electron barriers with those metals, seven of them Cr's, were then 0.77 eV off, or 0.43 without Cr on BN, which was 2.2 eV too low. Three more were stopped unfinished.", "properties": {"electron barrier": {"bar": "missed, with an error in a change of substrate of 0.63 eV, against a bar of 0.40 and 1.31 for predicting no change", "least_change_taken_as_resolved": "0.65 eV"}, "hole barrier": {"bar": "missed, with an error in a change of substrate of 0.80 eV, against a bar of 0.40 and 1.71 for predicting no change", "least_change_taken_as_resolved": "0.8 eV"}}, "failed": {"a barrier's change between two metals on one substrate": "an error of 0.44 eV, against a bar of 0.40 and 0.38 for predicting no change", "work of separation": "an error in a change of 1.04 J/m², against a bar of 0.45 and 0.54 for predicting no change"}}, "known_limit": "Against measurements of liquid metals on crystals with a gap, this method's works of separation did worse than predicting no change. They are those of ideal, clean faces, and can be many times the measured ones, above all on diamond, SiC and nitrides.", "no_result": "The band edges of bulk GeSb₄Te₇ couldn't be calculated, so no DFT was run on the interface. The electrons did not reach self-consistency.", "run_times": ["r²SCAN+rVV10 potentials and edges of a bulk crystal in our DFT code (12 atoms): 17 s on 16 vCPUs (AMD EPYC).", "HSE06 band edges of a bulk crystal in our DFT code (12 atoms): 36 s on 16 vCPUs (AMD EPYC).", "a step, with no result: 393 s on 16 vCPUs (AMD EPYC).", "structure search with the learned potential PET-MAD and D3 (246 atoms): 313 s on 16 vCPUs (AMD EPYC)."]}